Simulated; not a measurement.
{"property": "how strain changes a point defect's energies", "host": "wurtzite GaN", "formula": "GaN", "defect": "B on a site of Ga paired with P on a site of N", "symbol": "B_Ga–P_N", "method": "Plane-wave PAW DFT, in a supercell of 156 sites with one k-point away from Γ, Gaussian smearing of 0.01 eV and no symmetry, at 0 K and without vibrations, dispersion or spin–orbit coupling. Each charge starts from its own lowest site, structure and spin, which a search of many sites, rebonded shapes and random moves had found in r²SCAN and HSE06, without strain and with an older build. HSE06 relaxed the atoms to 0.005 eV/Å without strain, and to 0.01 at each strain of the series. DD-r²SCAN and r²SCAN each moved the atoms again, without strain. Each method has its own lattice and elastic constants, and its cutoff's middle is 510 eV in HSE06, 570 eV in DD-r²SCAN and 570 eV in r²SCAN. DD-r²SCAN is a dielectric-dependent global hybrid on r²SCAN, whose 18.4% of exact exchange is the inverse of r²SCAN's optical permittivity. G₀W₀ gives only the slope of the host's gap, on r²SCAN's orbitals and lattice and among 6×6×2 k-points, and warned that its gap or screening isn't converged. Each relaxed cell was searched for lower electronic states. A strained one starts from the unstrained structure and magnetic order, so another form may come lower under strain. Dipoles come from the stress less the perfect supercell's, averaged over the defect's own symmetry.", "known_error": "Against measurements, and as a share of their mean size, HSE06 missed the volumes of 12 dopants in Si, Ge, GaAs and diamond by 20% on average, the pressure shifts of 16 levels in Si, Ge, GaAs and InP by 19%, and the traceless dipoles of 6 defects in Si and diamond by 26%, with every clear sign right. Most of those levels' shifts are largely the band's own. No other host was checked, and so no oxide or nitride.", "definitions": "Strain and stress are positive in tension. The conventional cell's a lies along x and its b in the plane of x and y, and tensors are listed as xx, yy, zz, yz, xz and xy. The elastic dipole is minus the formation energy's slope in the strain, with the atoms' chemical potentials fixed. The relaxation volume is that energy's slope in the pressure, where 1 Å³ is 6.24 meV/GPa. It's the crystal's change of volume at a fixed number of sites. An atom's listed neighbours are only its nearest, and may leave out bonds that are over about a tenth longer. Under biaxial strain the crystal is a film on the named plane with a free face, and under uniaxial stress a bar along the named direction with free sides, both by linear elasticity. Slopes are for the printed orientation under each equivalent plane or direction. The series takes at each sign the one that lowers the energy most, as if the defect could turn. The values hold only for the printed form and its copies under the host's symmetry. Any form on an unlike site or along an unlike bond (basal instead of along c, or the reverse) wasn't strained, though it can lie close in energy and have slopes of the other sign.", "notes": ["By the search it can also take the charge +4, at which it wasn't strained."], "host_crystal": {"space_group": "P6_3mc", "a_b_c_Å": {"HSE06": [3.185, 3.185, 5.178], "DD-r²SCAN": [3.171, 3.171, 5.157], "r²SCAN": [3.184, 3.184, 5.184]}, "volume_per_atom_Å3": {"HSE06": 11.37, "DD-r²SCAN": 11.23, "r²SCAN": 11.38}, "bulk_modulus_GPa": {"HSE06": 199, "DD-r²SCAN": 209, "r²SCAN": 196}, "elastic_constants_in_HSE06_GPa": {"C11": 368, "C12": 134, "C13": 96, "C33": 402, "C44": 101, "C66": 117}, "band_gap_eV": {"HSE06": 3.22, "DD-r²SCAN": 3.81, "r²SCAN": 2.37}, "gap_under_pressure_meV_per_GPa": {"HSE06": 38.6, "DD-r²SCAN": 37.6, "r²SCAN": 35.7, "G₀W₀": 46.2}}, "states": [{"charge": 0, "net_spin_μB": 0, "structure_in_HSE06": {"point_group_within_0.1_Å": "m", "in_words": "One B has 3 N at 1.63 to 1.65 Å and 1 P at 1.96 Å, and lies 0.26 Å from a site of Ga, which in the perfect crystal has 4 neighbours at a mean 1.95 Å. One P has 1 B at 1.96 Å and 3 Ga at 2.23 to 2.24 Å, and lies 0.25 Å from a site of N, which in the perfect crystal has 4 neighbours at a mean 1.95 Å.", "nearest_atoms_Å": ["P 0.80 -0.46 -0.33", "B -0.80 0.46 0.33", "N -2.04 -0.41 -0.28", "N -0.67 1.97 -0.28", "N -0.66 0.38 1.97", "Ga 2.74 0.43 0.31", "Ga 1.00 -0.58 -2.56", "Ga 1.00 -2.59 0.31"]}, "Bader_charges_and_volumes_in_HSE06": "B +1.95 e and 2.6 Å³; P -1.14 e and 20.1 Å³; the perfect host's Ga +1.69 e and 9.1 Å³; the perfect host's N -1.69 e and 13.7 Å³", "elastic_dipole_eV": {"HSE06": [2.9, 0.4, 1.3, 1.0, -1.7, -2.2], "DD-r²SCAN": [3.4, 0.8, 1.9, 1.0, -1.7, -2.2], "r²SCAN": [3.2, 0.7, 1.6, 0.9, -1.6, -2.1]}, "relaxation_volume_Å3": {"HSE06": 1.2, "DD-r²SCAN": 1.6, "r²SCAN": 1.5}, "slopes_of_the_formation_energy": {"meV_per_%_of_biaxial_strain": {"(0 0 1)": {"HSE06": -27, "DD-r²SCAN": -33, "r²SCAN": -31}}, "meV_per_%_of_strain_under_uniaxial_stress": {"[1 0 0], [0 1 0]": {"HSE06": -26, "DD-r²SCAN": -28, "r²SCAN": -27}, "[1 1 0]": {"HSE06": 25, "DD-r²SCAN": 23, "r²SCAN": 22}}}}], "agreement_of_the_methods": "Each of the defect's volumes and slopes has 3 methods. Of the 4 that aren't close to zero, they agree on every sign, and their range is a median 17% of the largest size.", "series_in_HSE06": {"hydrostatic_pressure": {"volume_change_%": [-1.5, 0.0, 1.5], "pressure_GPa": [3.09, 0.0, -2.88], "band_gap_eV": [3.341, 3.225, 3.11], "charge_0": {"change_in_formation_energy_meV": [22, 0, -24], "mean_distance_from_B_to_its_3_nearest_N_Å": [1.631, 1.639, 1.647], "mean_distance_from_P_to_its_1_nearest_B_Å": [1.947, 1.957, 1.966]}}, "biaxial_strain_on_(0 0 1)": {"strain_%": [-2.0, -1.0, 0.0, 1.0, 2.0], "stress_GPa": [-9.77, -4.71, 0.0, 4.37, 8.4], "volume_change_per_unit_strain": 1.52, "band_gap_eV": [3.321, 3.282, 3.225, 3.094, 2.944], "charge_0": {"change_in_formation_energy_meV": [51, 26, 0, -28, -57], "mean_distance_from_B_to_its_3_nearest_N_Å": [1.626, 1.633, 1.639, 1.645, 1.651], "mean_distance_from_P_to_its_1_nearest_B_Å": [1.93, 1.943, 1.957, 1.971, 1.986]}}, "uniaxial_stress_along_[1 0 0]_unless_another_is_named": {"strain_%": [-1.0, 0.0, 1.0], "stress_GPa": [-3.15, 0.0, 3.02], "volume_change_per_unit_strain": 0.52, "band_gap_eV": [3.206, 3.225, 3.166], "charge_0": {"direction": ["[1 1 0]", null, "[1 0 0]"], "change_in_formation_energy_meV": [-26, 0, -26], "mean_distance_from_B_to_its_3_nearest_N_Å": [1.634, 1.639, 1.64], "mean_distance_from_P_to_its_1_nearest_B_Å": [1.957, 1.957, 1.965]}}}, "run_times": ["HSE06 relaxation and search for lower states of the perfect supercell, in the DFT code (156 atoms): 30 s on one H200.", "HSE06 relaxation and search for lower states, in the DFT code (156 atoms): 36 s on one H200.", "HSE06 relaxations and searches for lower states under strain of the perfect supercell, in the DFT code, 3 runs (156 atoms): 46 to 88 s each on one H200.", "HSE06 relaxations and searches for lower states under strain of the perfect supercell, in the DFT code (156 atoms): 52 s on one H100.", "HSE06 relaxations and searches for lower states under strain, in the DFT code (156 atoms): 183 s on one H200.", "DD-r²SCAN relaxation and search for lower states of the perfect supercell, in the DFT code (156 atoms): 40 s on one H200.", "DD-r²SCAN relaxation and search for lower states, in the DFT code (156 atoms): 36 s on one H200.", "r²SCAN relaxation and search for lower states of the perfect supercell, in the DFT code (156 atoms): 181 s on 8 vCPUs (AMD EPYC).", "r²SCAN relaxation and search for lower states, in the DFT code (156 atoms): 358 s on 8 vCPUs (Intel Xeon)."]}